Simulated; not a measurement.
{"property": "binding of a point defect to a dislocation", "host": "Ir", "host_structure": "fcc", "dislocation": "1/2⟨110⟩ edge dislocation", "burgers_vector": "1/2⟨110⟩, 2.71 Å long", "line": "⟨112⟩", "glide_plane": "{111}", "defect": "Ga in place of Ir", "series": ["Substitutes for Ir, and its vacancy, at the 1/2⟨110⟩ edge dislocation in Ir, by defect", "Ga in place of Ir at the dislocations of Ir, by dislocation", "Substitutional Ga at the 1/2⟨110⟩ edge dislocation in fcc elements, by host"], "definition": "The defect's energy in the perfect crystal less that at its best place found at the core, each over the same cell without it, so that a positive value means attraction. The defect is defined by the atoms added and removed, and may take any shape.", "cell": "A periodic cell of 744 atoms, 9.4 Å long along the line, has two straight dislocations of opposite sign. Each lies 24 Å from the nearest other, and the cell was strained to cancel its mean normal stresses across the line, which leaves shear stresses of up to 1.7 GPa. Like dislocations repeat every 42 Å on a glide plane, which makes a split or spread core narrower than a lone one. One dislocation takes the defect.", "method": "Plane-wave PAW DFT in our DFT code, at 0 K, with no vibrations or spin–orbit coupling. Every run has a cutoff of 330 eV (the middle of its fade, and below the program's default for many elements), with our DFT code's larger frozen core for Ir, and Gaussian smearing of 0.25 eV. PBEsol relaxed the structures, at its own lattice. The values in r²SCAN and RPBE are single points on those, scaled to each one's own volume. Each supercell's energy follows our DFT code's search for lower electronic states, magnetic ones included. The reference is a perfect supercell of 288 atoms with the same length along the line. Forces are under 0.02 eV/Å, with the atoms over 11 Å across the line from the defect held, on a 1×1×2 k-mesh that is shifted by a quarter step. Half-shifted meshes of 2×2×7 and 3×3×7 in the two cells, run from the same moments with no new search, change PBEsol's binding by -0.06 eV, which is added to each method's value. They also decide between places within 0.08 eV.", "search": "At the core the learned potential PET-MAD made 47 relaxations, from unlike sites and from random leaps. DFT relaxed 6 structures: the lowest of those and some sites picked for their strain or bonding. The perfect crystal was searched likewise, with 1 in DFT.", "known_errors": "This kind of calculation narrowly missed its check against measurements. r²SCAN gave 9 of 13 bindings within a factor of 1.5 (median error 18%), while H in Al, N in Fe, O in Ta and Ag in Al were 36 to 70% too weak. Differences between like cases had 13 of 16 signs right, but a median error of 53%, where 50% was allowed. That covers only the hosts Al, Fe, Ni, Cu, Ag, Ta and W. In a test with embedded-atom potentials, this cell bound a vacancy 16% more strongly in Al and 26% more strongly in Cu than a cell over twice as wide. In 5 DFT repeats, a line at least half as long again changed the binding by 0.015 eV (3%) on average. In 11 random cases, a search twice as wide and from another seed changed none by over 0.03 eV (3%). On nine bindings in Al, Cu, Mo and W, eight of them in smaller cells, r²SCAN in VASP differed by 0.012 eV (2%) on average, and by at most 0.035 eV (9%). On 27 in Al, Nb and Ta it differed by 0.029 eV (4%) on average, and most for Fe, whose moments differed too: by 0.12 eV (14%) in Ta, and by 0.23 eV in Nb, where our DFT code found no binding. In 58 tests of r²SCAN, PBEsol and RPBE on small cells, these settings gave forces within 0.5% of those at 600 eV with the default cores.", "binding_energy_eV": {"PBEsol": 0.67, "r²SCAN": 0.68, "RPBE": 0.65}, "agreement": "All find attraction. They span 0.03 eV, or 5% of their mean size.", "by_place": {"about": "PBEsol's binding at each unlike place that it relaxed, on the relaxations' mesh, plus the finer meshes' change of the best place's binding. So the other rows can be 0.1 eV off.", "columns": ["x from the core's middle (Å)", "y", "the clean site's volume (% over the crystal's)", "nearest atoms", "binding (eV)"], "rows": [[-3.2, 1.3, 8.3, "12 Ir at 2.55–3.10 Å", 0.67], [-2.8, -0.9, -1.8, "11 Ir at 2.51–2.85 Å", 0.53], [3.7, -0.9, -2.1, "11 Ir at 2.52–2.82 Å", 0.47], [-4.0, -0.9, -2.1, "11 Ir at 2.52–2.81 Å", 0.45], [3.7, -3.2, -3.4, "12 Ir at 2.58–2.77 Å", 0.09], [18.2, -0.3, 0.0, "12 Ir at 2.70–2.74 Å", -0.01, "between the dislocations"]]}, "structures_in_PBEsol": {"about": "Of the main states. Atoms are given in Å from the guest, with z along the line, and at the core y normal to {111}. The crystal's nearest neighbours are 2.71 Å apart. A Löwdin charge depends on its basis, and suits only a comparison of the two places.", "clean_core": {"atoms_unlike_the_crystal's_by_common_neighbour_analysis_in_4.69_ang_of_line": {"hcp": 8, "other": 9}}, "at_the_core": {"ang_from_the_core's_middle": 3.4, "side": "away from the extra half-plane (stretched)", "clean_site's_Voronoi_volume_percent_over_the_crystal's": 8.3, "nearest_atoms": "12 Ir at 2.55–3.10 Å", "ang_off_its_site": 0.02, "host_atoms_that_moved_over_0.3_bonds": 0, "Lowdin_charge_e": -0.76, "moment_added_to_the_cell_muB": 0.0, "atoms": ["Ga 0.00 0.00 0.00", "Ir 0.38 -2.22 -1.21", "Ir -1.42 2.13 0.59", "Ir 1.51 2.07 0.64", "Ir -1.42 0.01 2.30", "Ir -0.04 2.06 -1.77", "Ir -0.90 -2.31 1.18", "Ir 1.62 -0.02 -2.27", "Ir 1.53 -0.05 2.42", "Ir 1.68 -2.29 1.11", "Ir -1.69 -0.03 -2.55", "Ir 3.07 -0.04 0.07", "Ir -3.09 0.05 -0.21", "Ir -2.18 -2.25 -1.13", "Ir 0.06 2.10 2.98", "Ir 2.95 -2.30 -1.25", "Ir -2.84 2.24 -1.77", "Ir 3.03 2.11 -1.65"]}, "in_the_perfect_crystal": {"nearest_atoms": "12 Ir at 2.71–2.72 Å", "ang_off_its_site": 0.0, "host_atoms_that_moved_over_0.3_bonds": 0, "Lowdin_charge_e": -0.77, "moment_added_to_the_cell_muB": 0.0, "atoms": ["Ga 0.00 0.00 0.00", "Ir -1.36 0.00 -2.35", "Ir 1.36 0.00 2.35", "Ir 1.36 -2.22 -0.78", "Ir -1.36 2.22 0.78", "Ir -1.36 0.00 2.35", "Ir 1.36 0.00 -2.35", "Ir 0.00 -2.22 1.57", "Ir 0.00 2.22 -1.57", "Ir -1.36 -2.22 -0.78", "Ir 1.36 2.22 0.78", "Ir 2.72 0.00 0.00", "Ir -2.72 0.00 0.00", "Ir 2.70 -2.21 1.56", "Ir -2.70 2.21 -1.56", "Ir -2.70 -2.21 1.56", "Ir 0.00 -2.21 -3.12", "Ir 0.00 2.21 3.12", "Ir 2.70 2.21 -1.56"]}}, "run_times": ["PBEsol relaxation of the host alone in the dipole's cell, with a search for lower electronic states, in our DFT code (744 atoms): 332 s on one H200.", "a search of a defect's sites and shapes, with the learned potential PET-MAD, 2 runs (288 to 744 atoms): 98 to 172 s each on 16 vCPUs (Intel Xeon).", "PBEsol relaxation of the defect in the dipole's cell, with a search for lower electronic states, in our DFT code, 6 runs (744 atoms): 315 to 341 s each on one H100.", "PBEsol single point of the host alone in the dipole's cell, on a finer mesh, in our DFT code (744 atoms): 432 s on one H100.", "PBEsol single point of the defect in the dipole's cell, on a finer mesh, in our DFT code (744 atoms): 417 s on one H100.", "r²SCAN single point of the defect in the dipole's cell, with a search for lower electronic states, in our DFT code (744 atoms): 443 s on one H100.", "r²SCAN single point of the host alone in the dipole's cell, with a search for lower electronic states, in our DFT code (744 atoms): 437 s on one H100.", "RPBE single point of the defect in the dipole's cell, with a search for lower electronic states, in our DFT code (744 atoms): 288 s on one H100.", "RPBE single point of the host alone in the dipole's cell, with a search for lower electronic states, in our DFT code (744 atoms): 259 s on one H100.", "PBEsol relaxation of the host alone in the perfect supercell, with a search for lower electronic states, in our DFT code (288 atoms): 1,248 s on 16 vCPUs (AMD EPYC).", "PBEsol relaxation of the defect in the perfect supercell, with a search for lower electronic states, in our DFT code (288 atoms): 1,056 s on 16 vCPUs (AMD EPYC).", "PBEsol single point of the host alone in the perfect supercell, on a finer mesh, in our DFT code (288 atoms): 49 s on one H200.", "PBEsol single point of the defect in the perfect supercell, on a finer mesh, in our DFT code (288 atoms): 63 s on one H100.", "r²SCAN single point of the defect in the perfect supercell, with a search for lower electronic states, in our DFT code (288 atoms): 1,966 s on 16 vCPUs (AMD EPYC).", "r²SCAN single point of the host alone in the perfect supercell, with a search for lower electronic states, in our DFT code (288 atoms): 2,017 s on 16 vCPUs (AMD EPYC).", "RPBE single point of the defect in the perfect supercell, with a search for lower electronic states, in our DFT code (288 atoms): 1,341 s on 16 vCPUs (Intel Xeon).", "RPBE single point of the host alone in the perfect supercell, with a search for lower electronic states, in our DFT code (288 atoms): 1,355 s on 16 vCPUs (AMD EPYC)."]}